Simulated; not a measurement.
{"material": "I4/mmm SrO₂(001) on I4/mmm Ba₄Sb₂O(001)", "family": "junctions of semiconductors and insulators", "design": {"substrate": "Ba4Sb2O", "film": "SrO2", "fit": 1}, "method": "One abrupt interface between two stoichiometric slabs in vacuum, at 0 K, with the film strained to the substrate. Indices are on the axes of each space group's standard setting. Each crystal was relaxed beforehand in r²SCAN+rVV10 in VASP. The learned potential PET-MAD ranked its faces and endings, and with D3 chose the arrangement, and but for magnetic metals and some other magnets set the film's thinning and inner displacements and each slab's far face, which DFT holds as they are. r²SCAN+rVV10 in our DFT code (PAW, 480 eV, dipole correction) relaxed up to 6 Å on each side of the interface, and the same atoms of each slab alone, for up to three pairs of endings. The values are those of the pair with the highest work of separation less the cost of its two cuts, which is the potential's less what the bare slabs gain in DFT. Band edges are those of the unstrained bulk crystals in HSE06, plus any spin–orbit shift from r²SCAN in VASP, lined up by the atoms' potentials in each slab's middle, and followed to the interface along any field there.", "check_against_measurements": {"summary": "The valence offsets were compared with published measurements on 103 pairs, whatever face was measured, and the conduction offsets on 40, many of them derived from measured gaps. They were 0.91 and 0.93 eV off (root mean square). Half of the valence offsets were within 0.38 eV, but 19 missed by over 1 eV, and the worst by 3.9 eV. Sorted afterwards, those with a face that is said to be made neutral by a partly filled plane, or with a warning of a field, did no better than predicting no change, and those with a gap of over 6 eV were about 1.2 eV off. The work and the dipole are unchecked. About a fifth of the library was added after this comparison: most of its magnets, ordered alloys and semimetals, every crystal of over 24 atoms, and those with Pr, Nd or a noble gas.", "properties": {"valence offset": {"bar": "missed, with a mean error in a change of 0.92 eV, against a bar of 0.35 and 1.76 for predicting no change", "least_change_taken_as_resolved": "0.95 eV"}, "conduction offset": {"bar": "missed, with a mean error in a change of 0.70 eV, against a bar of 0.35 and 1.42 for predicting no change", "least_change_taken_as_resolved": "0.95 eV"}}}, "warnings": ["Nothing tests whether the two crystals would react, or whether this interface could be grown. Other faces, endings or oxygen contents can give very different values."], "caution": "Some of these results are doubtful; see the notes after them.", "substrate": {"formula": "Ba4Sb2O", "space_group": "I4/mmm", "lattice_lengths_A": [5.251, 5.251, 18.231], "face": "(001)", "cells_in_the_ending": 1, "outer_planes_before_relaxing": "Ba, Sb at 0.6 Å", "hse06_gap_eV": 0.96, "r2scan_rvv10_gap_without_spin_orbit_coupling_eV": 0.91, "spin_orbit_coupling_included": true, "bare_ionisation_energy_eV": 3.44, "bare_electron_affinity_eV": 2.48}, "film": {"formula": "SrO2", "space_group": "I4/mmm", "lattice_lengths_A": [3.532, 3.532, 6.64], "face": "(001)", "cells_in_the_ending": 1, "outer_planes_before_relaxing": "O, Sr at 0.7 Å, O at 1.5 Å", "note": "The lattice lengths are the unstrained crystal's, and the bare levels the strained film's.", "hse06_gap_eV": 4.7, "r2scan_rvv10_gap_without_spin_orbit_coupling_eV": 3.46, "spin_orbit_coupling_included": true, "bare_ionisation_energy_eV": 5.97, "bare_electron_affinity_eV": 1.27}, "fit": "9 cells of SrO₂(001) on 4 of Ba₄Sb₂O(001), with [010] along [010], in 110.3 Å² and 246 atoms; the film is strained by −0.9% and −0.9% in the plane and +0.8% along its normal", "values": {"valence_offset_eV": -2.79, "conduction_offset_eV": 0.96, "work_of_separation_J_per_m2": 0.78, "shortest_distance_across_A": 2.07, "interface_dipole_eV": -0.26, "alignment": "straddling (type I), with the lower conduction edge in Ba₄Sb₂O and the higher valence edge in Ba₄Sb₂O"}, "standard_errors": {}, "definitions": {"valence_offset_eV": "The film's valence edge less the substrate's.", "conduction_offset_eV": "The film's conduction edge less the substrate's.", "work_of_separation_J_per_m2": "The energy to part the interface into two relaxed slabs, with the film still strained.", "shortest_distance_across_A": "The shortest distance between an atom of the substrate and one of the film.", "interface_dipole_eV": "How far joining raises the film's levels against the substrate's, from where a common vacuum level puts them."}, "search": ["the learned potential PET-MAD, with D3's dispersion, relaxed 32 placings, and has a work of separation of 0.80 J/m² for this one", "Ba₄Sb₂O ends, before relaxing and in one cell of its face, in Ba, Sb at 0.6 Å", "SrO₂ ends, before relaxing and in one cell of its face, in O, Sr at 0.7 Å, O at 1.5 Å"], "other_endings": [], "bonding": "shortest distance across 2.07 Å (O–Sb, the film's atom first); contacts within 1.17 times their covalent radii and 0.7 Å of both atoms' shortest: O–Sb 0.9 per nm² at 2.07 Å, O–Ba 6.3 per nm² at 2.57–2.80 Å, Sr–Sb 1.8 per nm² at 3.58–3.62 Å", "structure": {"cell_A": [[10.503, 0.0, 0.0], [0.0, 10.503, 0.0], [0.0, 0.0, 60.48]], "symbols": "Ba Sb Ba Ba O Sb Ba Ba Sb Ba Ba O Sb Ba Ba Sb Ba Ba O Sb Ba Ba Sb Ba Ba O Sb Ba Ba Sb Ba Ba O Sb Ba Ba Sb Ba Ba O Sb Ba Ba Sb Ba Ba O Sb Ba Ba Sb Ba Ba O Sb Ba Ba Sb Ba Ba O Sb Ba Ba Sb Ba Ba O Sb Ba Ba Sb Ba Ba O Sb Ba Ba Sb Ba Ba O Sb Ba O Sr O O Sr O O Sr O O Sr O O Sr O O Sr O O Sr O O Sr O O Sr O O Sr O O Sr O O Sr O O Sr O O Sr O O Sr O O Sr O O Sr O O Sr O O Sr O O Sr O O Sr O O Sr O O Sr O O Sr O O Sr O O Sr O O Sr O O Sr O O Sr O O Sr O O Sr O O Sr O O Sr O O Sr O O Sr O O Sr O O Sr O O Sr O O Sr O O Sr O O Sr O O Sr O O Sr O O Sr O O Sr O O Sr O O Sr O O Sr O O Sr O O Sr O O Sr O O Sr O O Sr O O Sr O", "substrate_atoms": 84, "positions_from_the_learned_potential_A": [[5.25, 5.25, 7.55], [2.63, 2.63, 8.11], [2.62, 10.5, 10.53], [0.0, 2.63, 10.53], [0.01, 0.0, 10.18], [2.63, 2.63, 13.17], [0.0, 0.0, 13.77], [2.63, 2.63, 16.67], [5.25, 5.25, 17.27], [0.0, 2.63, 19.78], [2.63, 0.0, 19.78], [2.63, 2.63, 19.78], [0.0, 0.0, 22.28], [2.63, 2.63, 22.88], [5.25, 5.25, 25.78], [2.63, 2.63, 26.38], [2.62, 10.5, 28.86], [0.02, 2.6, 28.99], [10.5, 10.48, 28.52], [2.6, 2.64, 31.36], [0.1, 10.01, 32.32], [5.25, 0.0, 7.55], [2.63, 7.88, 8.11], [2.62, 5.25, 10.53], [0.0, 7.88, 10.53], [0.01, 5.25, 10.18], [2.63, 7.88, 13.17], [0.0, 5.25, 13.77], [2.63, 7.88, 16.67], [5.25, 10.5, 17.27], [0.0, 7.88, 19.78], [2.63, 5.25, 19.78], [2.63, 7.88, 19.78], [0.0, 5.25, 22.28], [2.63, 7.88, 22.88], [5.25, 10.5, 25.78], [2.63, 7.88, 26.38], [2.61, 5.25, 28.83], [10.49, 7.89, 28.8], [10.49, 5.27, 28.66], [2.69, 7.87, 31.31], [10.43, 5.47, 32.04], [10.5, 5.25, 7.55], [7.88, 2.63, 8.11], [7.87, 10.5, 10.53], [5.25, 2.63, 10.53], [5.26, 0.0, 10.18], [7.88, 2.63, 13.17], [5.25, 0.0, 13.77], [7.88, 2.63, 16.67], [10.5, 5.25, 17.27], [5.25, 2.63, 19.78], [7.88, 0.0, 19.78], [7.88, 2.63, 19.78], [5.25, 0.0, 22.28], [7.88, 2.63, 22.88], [10.5, 5.25, 25.78], [7.88, 2.63, 26.38], [7.88, 0.09, 28.9], [5.22, 2.6, 28.85], [5.25, 10.49, 28.5], [7.83, 2.63, 31.37], [4.98, 0.23, 32.37], [10.5, 0.0, 7.55], [7.88, 7.88, 8.11], [7.87, 5.25, 10.53], [5.25, 7.88, 10.53], [5.26, 5.25, 10.18], [7.88, 7.88, 13.17], [5.25, 5.25, 13.77], [7.88, 7.88, 16.67], [10.5, 10.5, 17.27], [5.25, 7.88, 19.78], [7.88, 5.25, 19.78], [7.88, 7.88, 19.78], [5.25, 5.25, 22.28], [7.88, 7.88, 22.88], [10.5, 10.5, 25.78], [7.88, 7.88, 26.38], [7.87, 5.15, 28.82], [5.32, 7.9, 28.93], [5.25, 5.27, 28.71], [7.75, 7.89, 31.57], [5.14, 5.14, 31.95], [9.7, 7.18, 52.93], [7.95, 8.93, 52.14], [9.7, 7.18, 51.42], [7.94, 8.94, 49.56], [6.19, 0.19, 48.81], [7.95, 8.94, 48.07], [6.2, 0.19, 46.23], [7.95, 8.94, 45.48], [6.2, 0.19, 44.73], [7.95, 8.94, 42.88], [6.2, 0.19, 42.13], [7.95, 8.94, 41.38], [6.2, 0.19, 39.53], [7.95, 8.91, 38.73], [6.15, 0.18, 38.06], [7.94, 8.95, 35.88], [6.26, 0.17, 35.75], [9.42, 7.75, 32.75], [2.7, 7.18, 52.93], [0.95, 8.93, 52.14], [2.7, 7.18, 51.42], [0.94, 8.94, 49.56], [9.69, 0.19, 48.81], [0.95, 8.94, 48.07], [9.7, 0.19, 46.23], [0.95, 8.94, 45.48], [9.7, 0.19, 44.73], [0.95, 8.94, 42.88], [9.7, 0.19, 42.13], [0.95, 8.94, 41.38], [9.7, 0.19, 39.53], [0.95, 8.91, 38.85], [9.73, 0.18, 38.06], [0.98, 8.89, 36.1], [9.65, 0.2, 35.76], [0.93, 9.11, 34.62], [6.2, 7.18, 52.93], [4.45, 8.93, 52.14], [6.2, 7.18, 51.42], [4.44, 8.94, 49.56], [2.69, 0.19, 48.81], [4.45, 8.94, 48.07], [2.7, 0.19, 46.23], [4.45, 8.94, 45.48], [2.7, 0.19, 44.73], [4.45, 8.94, 42.88], [2.7, 0.19, 42.13], [4.45, 8.94, 41.38], [2.7, 0.19, 39.53], [4.44, 8.92, 38.87], [2.71, 0.19, 38.04], [4.41, 8.9, 36.06], [2.68, 0.2, 35.65], [4.54, 9.08, 34.57], [9.7, 3.68, 52.93], [7.95, 5.43, 52.14], [9.7, 3.68, 51.42], [7.94, 5.44, 49.56], [6.19, 7.19, 48.81], [7.95, 5.44, 48.07], [6.2, 7.19, 46.23], [7.95, 5.44, 45.48], [6.2, 7.19, 44.73], [7.95, 5.44, 42.88], [6.2, 7.19, 42.13], [7.95, 5.44, 41.38], [6.2, 7.19, 39.53], [7.95, 5.45, 38.82], [6.16, 7.18, 38.03], [7.96, 5.43, 36.15], [6.26, 7.22, 35.49], [7.94, 5.4, 34.63], [2.7, 3.68, 52.93], [0.95, 5.43, 52.14], [2.7, 3.68, 51.42], [0.94, 5.44, 49.56], [9.69, 7.19, 48.81], [0.95, 5.44, 48.07], [9.7, 7.19, 46.23], [0.95, 5.44, 45.48], [9.7, 7.19, 44.73], [0.95, 5.44, 42.88], [9.7, 7.19, 42.13], [0.95, 5.44, 41.38], [9.7, 7.19, 39.53], [0.96, 5.45, 38.8], [9.72, 7.18, 38.02], [0.99, 5.45, 35.92], [9.62, 7.25, 35.35], [0.87, 5.39, 34.43], [6.2, 3.68, 52.93], [4.45, 5.43, 52.14], [6.2, 3.68, 51.42], [4.44, 5.44, 49.56], [2.69, 7.19, 48.81], [4.45, 5.44, 48.07], [2.7, 7.19, 46.23], [4.45, 5.44, 45.48], [2.7, 7.19, 44.73], [4.45, 5.44, 42.88], [2.7, 7.19, 42.13], [4.45, 5.44, 41.38], [2.7, 7.19, 39.53], [4.42, 5.44, 38.82], [2.7, 7.2, 38.01], [4.39, 5.43, 35.9], [2.7, 7.23, 35.07], [4.55, 5.39, 34.41], [9.7, 0.18, 52.93], [7.95, 1.93, 52.14], [9.7, 0.18, 51.42], [7.94, 1.94, 49.56], [6.19, 3.69, 48.81], [7.95, 1.94, 48.07], [6.2, 3.69, 46.23], [7.95, 1.94, 45.48], [6.2, 3.69, 44.73], [7.95, 1.94, 42.88], [6.2, 3.69, 42.13], [7.95, 1.94, 41.38], [6.2, 3.69, 39.53], [7.95, 1.95, 38.88], [6.16, 3.71, 38.03], [7.95, 1.96, 36.32], [6.25, 3.65, 35.51], [7.94, 1.84, 34.8], [2.7, 0.18, 52.93], [0.95, 1.93, 52.14], [2.7, 0.18, 51.42], [0.94, 1.94, 49.56], [9.69, 3.69, 48.81], [0.95, 1.94, 48.07], [9.7, 3.69, 46.23], [0.95, 1.94, 45.48], [9.7, 3.69, 44.73], [0.95, 1.94, 42.88], [9.7, 3.69, 42.13], [0.95, 1.94, 41.38], [9.7, 3.69, 39.53], [0.96, 1.96, 38.85], [9.72, 3.71, 38.03], [0.97, 1.97, 36.17], [9.67, 3.65, 35.54], [0.88, 1.84, 34.65], [6.2, 0.18, 52.93], [4.45, 1.93, 52.14], [6.2, 0.18, 51.42], [4.44, 1.94, 49.56], [2.69, 3.69, 48.81], [4.45, 1.94, 48.07], [2.7, 3.69, 46.23], [4.45, 1.94, 45.48], [2.7, 3.69, 44.73], [4.45, 1.94, 42.88], [2.7, 3.69, 42.13], [4.45, 1.94, 41.38], [2.7, 3.69, 39.53], [4.43, 1.96, 38.85], [2.7, 3.7, 38.01], [4.44, 1.96, 36.09], [2.67, 3.61, 35.13], [4.49, 1.82, 34.59]], "relaxed_positions_A": [[5.25, 5.25, 7.55], [2.63, 2.63, 8.11], [2.62, 10.5, 10.53], [0.0, 2.63, 10.53], [0.01, 0.0, 10.18], [2.63, 2.63, 13.17], [0.0, 0.0, 13.77], [2.63, 2.63, 16.67], [5.25, 5.25, 17.27], [0.0, 2.63, 19.78], [2.63, 0.0, 19.78], [2.63, 2.63, 19.78], [0.0, 0.0, 22.28], [2.63, 2.63, 22.88], [5.25, 5.25, 25.78], [2.63, 2.63, 26.38], [2.61, 10.53, 28.86], [-0.02, 2.59, 29.04], [10.49, 10.48, 28.64], [2.61, 2.63, 31.39], [0.07, 10.07, 32.19], [5.25, 0.0, 7.55], [2.63, 7.88, 8.11], [2.62, 5.25, 10.53], [0.0, 7.88, 10.53], [0.01, 5.25, 10.18], [2.63, 7.88, 13.17], [0.0, 5.25, 13.77], [2.63, 7.88, 16.67], [5.25, 10.5, 17.27], [0.0, 7.88, 19.78], [2.63, 5.25, 19.78], [2.63, 7.88, 19.78], [0.0, 5.25, 22.28], [2.63, 7.88, 22.88], [5.25, 10.5, 25.78], [2.63, 7.88, 26.38], [2.6, 5.24, 28.87], [10.48, 7.9, 28.8], [10.47, 5.29, 29.02], [2.71, 7.9, 31.31], [10.41, 5.48, 31.89], [10.5, 5.25, 7.55], [7.88, 2.63, 8.11], [7.87, 10.5, 10.53], [5.25, 2.63, 10.53], [5.26, 0.0, 10.18], [7.88, 2.63, 13.17], [5.25, 0.0, 13.77], [7.88, 2.63, 16.67], [10.5, 5.25, 17.27], [5.25, 2.63, 19.78], [7.88, 0.0, 19.78], [7.88, 2.63, 19.78], [5.25, 0.0, 22.28], [7.88, 2.63, 22.88], [10.5, 5.25, 25.78], [7.88, 2.63, 26.38], [7.87, 0.07, 28.91], [5.23, 2.6, 28.86], [5.25, 10.49, 28.6], [7.8, 2.61, 31.44], [5.04, 0.2, 32.24], [10.5, 0.0, 7.55], [7.88, 7.88, 8.11], [7.87, 5.25, 10.53], [5.25, 7.88, 10.53], [5.26, 5.25, 10.18], [7.88, 7.88, 13.17], [5.25, 5.25, 13.77], [7.88, 7.88, 16.67], [10.5, 10.5, 17.27], [5.25, 7.88, 19.78], [7.88, 5.25, 19.78], [7.88, 7.88, 19.78], [5.25, 5.25, 22.28], [7.88, 7.88, 22.88], [10.5, 10.5, 25.78], [7.88, 7.88, 26.38], [7.87, 5.18, 28.85], [5.27, 7.92, 28.87], [5.24, 5.27, 29.04], [7.73, 7.91, 31.58], [5.18, 5.19, 31.78], [9.74, 7.17, 52.77], [7.99, 8.92, 51.98], [9.74, 7.17, 51.26], [7.99, 8.93, 49.41], [6.24, 0.17, 48.65], [7.99, 8.93, 47.91], [6.24, 0.17, 46.07], [7.99, 8.93, 45.32], [6.24, 0.17, 44.57], [7.99, 8.93, 42.72], [6.24, 0.17, 41.97], [7.99, 8.93, 41.22], [6.24, 0.17, 39.37], [8.0, 8.89, 38.47], [6.19, 0.16, 37.91], [7.99, 8.93, 35.84], [6.31, 0.17, 35.58], [9.48, 7.79, 32.68], [2.74, 7.17, 52.77], [0.99, 8.92, 51.98], [2.74, 7.17, 51.26], [0.98, 8.93, 49.41], [9.74, 0.17, 48.65], [0.99, 8.93, 47.91], [9.74, 0.17, 46.07], [0.99, 8.93, 45.32], [9.74, 0.17, 44.57], [0.99, 8.93, 42.72], [9.74, 0.17, 41.97], [0.99, 8.93, 41.22], [9.74, 0.17, 39.37], [1.0, 8.9, 38.65], [9.79, 0.16, 37.91], [1.04, 8.89, 35.98], [9.7, 0.2, 35.6], [0.93, 9.12, 34.51], [6.24, 7.17, 52.77], [4.49, 8.92, 51.98], [6.24, 7.17, 51.26], [4.48, 8.93, 49.41], [2.74, 0.17, 48.65], [4.49, 8.93, 47.91], [2.74, 0.17, 46.07], [4.49, 8.93, 45.32], [2.74, 0.17, 44.57], [4.49, 8.93, 42.72], [2.74, 0.17, 41.97], [4.49, 8.93, 41.22], [2.74, 0.17, 39.37], [4.48, 8.9, 38.66], [2.75, 0.16, 37.89], [4.44, 8.9, 35.93], [2.73, 0.2, 35.45], [4.61, 9.08, 34.45], [9.74, 3.67, 52.77], [7.99, 5.42, 51.98], [9.74, 3.67, 51.26], [7.99, 5.43, 49.41], [6.24, 7.18, 48.65], [7.99, 5.43, 47.91], [6.24, 7.18, 46.07], [7.99, 5.43, 45.32], [6.24, 7.18, 44.57], [7.99, 5.43, 42.72], [6.24, 7.18, 41.97], [7.99, 5.43, 41.22], [6.24, 7.18, 39.37], [8.0, 5.43, 38.62], [6.2, 7.15, 37.88], [8.0, 5.43, 36.02], [6.29, 7.21, 35.32], [7.99, 5.4, 34.51], [2.74, 3.67, 52.77], [0.99, 5.42, 51.98], [2.74, 3.67, 51.26], [0.98, 5.43, 49.41], [9.74, 7.18, 48.65], [0.99, 5.43, 47.91], [9.74, 7.18, 46.07], [0.99, 5.43, 45.32], [9.74, 7.18, 44.57], [0.99, 5.43, 42.72], [9.74, 7.18, 41.97], [0.99, 5.43, 41.22], [9.74, 7.18, 39.37], [1.01, 5.43, 38.58], [9.78, 7.15, 37.88], [1.06, 5.45, 35.77], [9.69, 7.25, 35.19], [0.88, 5.37, 34.29], [6.24, 3.67, 52.77], [4.49, 5.42, 51.98], [6.24, 3.67, 51.26], [4.48, 5.43, 49.41], [2.74, 7.18, 48.65], [4.49, 5.43, 47.91], [2.74, 7.18, 46.07], [4.49, 5.43, 45.32], [2.74, 7.18, 44.57], [4.49, 5.43, 42.72], [2.74, 7.18, 41.97], [4.49, 5.43, 41.22], [2.74, 7.18, 39.37], [4.47, 5.42, 38.61], [2.75, 7.18, 37.87], [4.41, 5.43, 35.76], [2.74, 7.23, 34.82], [4.61, 5.38, 34.28], [9.74, 0.17, 52.77], [7.99, 1.92, 51.98], [9.74, 0.17, 51.26], [7.99, 1.93, 49.41], [6.24, 3.68, 48.65], [7.99, 1.92, 47.91], [6.24, 3.68, 46.07], [7.99, 1.92, 45.32], [6.24, 3.67, 44.57], [7.99, 1.92, 42.72], [6.24, 3.68, 41.97], [7.99, 1.92, 41.22], [6.24, 3.68, 39.37], [7.99, 1.93, 38.69], [6.21, 3.69, 37.88], [8.0, 1.95, 36.21], [6.29, 3.63, 35.3], [8.0, 1.83, 34.68], [2.74, 0.17, 52.77], [0.99, 1.92, 51.98], [2.74, 0.17, 51.26], [0.98, 1.93, 49.41], [9.74, 3.68, 48.65], [0.99, 1.92, 47.91], [9.74, 3.68, 46.07], [0.99, 1.92, 45.32], [9.74, 3.67, 44.57], [0.99, 1.92, 42.72], [9.74, 3.68, 41.97], [0.99, 1.92, 41.22], [9.74, 3.68, 39.37], [1.01, 1.95, 38.64], [9.76, 3.69, 37.89], [1.01, 1.97, 36.05], [9.72, 3.64, 35.36], [0.92, 1.83, 34.55], [6.24, 0.17, 52.77], [4.49, 1.92, 51.98], [6.24, 0.17, 51.26], [4.48, 1.93, 49.41], [2.74, 3.68, 48.65], [4.49, 1.92, 47.91], [2.74, 3.68, 46.07], [4.49, 1.92, 45.32], [2.74, 3.67, 44.57], [4.49, 1.92, 42.72], [2.74, 3.68, 41.97], [4.49, 1.92, 41.22], [2.74, 3.68, 39.37], [4.48, 1.95, 38.64], [2.75, 3.68, 37.87], [4.48, 1.95, 35.97], [2.72, 3.6, 34.87], [4.57, 1.81, 34.48]], "largest_force_eV_per_A": 0.057}, "notes_on_the_results": {"known_limit": "The crystals have begun to react or mix, which the values include, where atoms have lost at least half of their shortest bonds to their own crystal and are bonded to the other: 1 O of SrO₂ (from O to Sb). Our DFT code often warns that a k-mesh, which is shifted off Γ, lacks the crystal's symmetry. For 107 bulk crystals with that warning, the HSE06 gaps were within 0.1 eV of VASP's. Its effect on the slabs is untested.", "warnings": ["The joined cell has rearranged, moving an atom of O in SrO₂ by 2.6 Å, and another search could end elsewhere."]}, "run_times": ["structure search with the learned potential PET-MAD and D3 (246 atoms): 551 s on 16 vCPUs (AMD EPYC).", "r²SCAN+rVV10 potentials and edges of a bulk crystal in our DFT code, 2 runs (3 to 7 atoms): 7 s each on 16 vCPUs (AMD EPYC, Intel Xeon).", "HSE06 band edges of a bulk crystal in our DFT code, 2 runs (3 to 7 atoms): 7 to 8 s each on 16 vCPUs (AMD EPYC, Intel Xeon).", "r²SCAN+rVV10 relaxation of a slab in our DFT code, 3 runs (84 to 246 atoms): 142 to 2,582 s each on 16 vCPUs (AMD EPYC, Intel Xeon).", "r²SCAN+rVV10 single point of a slab in our DFT code, 3 runs (84 to 246 atoms): 41 to 321 s each on 16 vCPUs (AMD EPYC, Intel Xeon)."]}